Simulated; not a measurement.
{"formula": "La2BiInO7", "space_group": "Imma", "property": "elastic stiffness", "method": {"name": "r²SCAN, from the stresses under strains of about 1% with the atoms relaxed, at 0 K", "program": "dft", "known_error": "In our tests of r²SCAN on semiconductors and insulators without moments, the bulk modulus was typically 6% from the measured one (167 crystals), and the shear modulus 4%, mostly too high (57)."}, "notes": ["The constants are the independent ones, in Voigt's notation, with x along a and y in the plane of a and b.", "The first three moduli are a polycrystal's, as Hill's means of Reuss's and Voigt's bounds, and they give the sound speeds and the Debye temperature. The hydrostatic bulk modulus is a single crystal's, in the limit of zero pressure. The minimum conductivity is Cahill's estimate of what vibrations alone would carry in the same solid fully disordered, at high temperature, and isn't the crystal's.", "An elastically stable crystal can still have unstable vibrations.", "The values leave out spin–orbit coupling.", "The remaining notes are on the crystal's structure and ground state.", "The gap of an oxide of Zn, Cd, In or tetravalent Sn in r²SCAN is often half the real one."], "values": {"bulk_modulus_GPa": 151, "shear_modulus_GPa": 71.6, "young_modulus_GPa": 185, "poisson_ratio": 0.3, "elastically_stable": true, "elastic_constants_GPa": {"C11": 248, "C12": 101, "C13": 104, "C22": 251, "C23": 107, "C33": 237, "C44": 74.1, "C55": 74.4, "C66": 68.6}, "density_g_per_cm3": 7.28, "hydrostatic_bulk_modulus_GPa": 151, "bulk_modulus_bounds_GPa": [151, 151], "shear_modulus_bounds_GPa": [71.5, 71.7], "universal_anisotropy_index": 0.01, "bulk_over_shear_modulus": 2.11, "young_moduli_along_x_y_z_GPa": [188, 188, 173], "linear_compressibilities_along_x_y_z_per_TPa": [2.2, 2.13, 2.3], "longitudinal_sound_speed_km_per_s": 5.82, "transverse_sound_speed_km_per_s": 3.14, "mean_sound_speed_km_per_s": 3.5, "debye_temperature_K": 425, "minimum_lattice_thermal_conductivity_W_per_m_K": 1.1}, "structure": {"cell": {"a": 7.649, "b": 7.818, "c": 10.889}, "sites": [["La", "4a", 0, 0, 0], ["La", "4c", 0.25, 0.25, 0.25], ["Bi", "4b", 0, 0, 0.5], ["In", "4d", 0.25, 0.25, 0.75], ["O", "4e", 0, 0.25, 0.1264], ["O", "4e", 0, 0.25, 0.4209], ["O", "4e", 0, 0.25, 0.8427], ["O", "16j", 0.2043, 0.033, 0.6255]], "relaxed_in": "r²SCAN", "starting_structure": "a guess, made by putting other elements into another crystal's structure, and relaxing or resizing it with learned potentials"}, "ground_state": {"method": "r²SCAN", "program": "dft", "energy_above_hull_meV_per_atom": 0, "magnetic_order": "none"}, "run_times": {"this_property": ["r²SCAN relaxation in a fixed cell for the elastic constants, 6 runs (22 atoms, 4×4×4 k-mesh, 4 steps): 18 to 23 s each on 16 vCPUs (AMD EPYC), summing to 2.0 min."]}}